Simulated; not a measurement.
{"material": "Fm-3m ThO₂(110) on I4mm BaSrTi₂O₆(100) [perovskite (110)]", "family": "junctions of semiconductors and insulators", "design": {"substrate": "BaSrTi2O6", "film": "ThO2", "fit": 1}, "method": "One abrupt interface between two stoichiometric slabs in vacuum, at 0 K, with the film strained to the substrate. Indices are on the axes of each space group's standard setting. Each crystal was relaxed beforehand in r²SCAN+rVV10 in VASP. The learned potential PET-MAD ranked its faces and endings, and with D3 chose the arrangement, and but for magnetic metals and some other magnets set the film's thinning and inner displacements and each slab's far face, which DFT holds as they are. r²SCAN+rVV10 in our DFT code (PAW, 480 eV, dipole correction) relaxed up to 6 Å on each side of the interface, and the same atoms of each slab alone, for up to three pairs of endings. The values are those of the pair with the highest work of separation less the cost of its two cuts, which is the potential's less what the bare slabs gain in DFT. Band edges are those of the unstrained bulk crystals in HSE06, plus any spin–orbit shift from r²SCAN in VASP, lined up by the atoms' potentials in each slab's middle, and followed to the interface along any field there.", "check_against_measurements": {"summary": "The valence offsets were compared with published measurements on 103 pairs, whatever face was measured, and the conduction offsets on 40, many of them derived from measured gaps. They were 0.91 and 0.93 eV off (root mean square). Half of the valence offsets were within 0.38 eV, but 19 missed by over 1 eV, and the worst by 3.9 eV. Sorted afterwards, those with a face that is said to be made neutral by a partly filled plane, or with a warning of a field, did no better than predicting no change, and those with a gap of over 6 eV were about 1.2 eV off. The work and the dipole are unchecked. About a fifth of the library was added after this comparison: most of its magnets, ordered alloys and semimetals, every crystal of over 24 atoms, and those with Pr, Nd or a noble gas.", "properties": {"valence offset": {"bar": "missed, with a mean error in a change of 0.92 eV, against a bar of 0.35 and 1.76 for predicting no change", "least_change_taken_as_resolved": "0.95 eV"}, "conduction offset": {"bar": "missed, with a mean error in a change of 0.70 eV, against a bar of 0.35 and 1.42 for predicting no change", "least_change_taken_as_resolved": "0.95 eV"}}}, "known_limit": "Our DFT code often warns that a k-mesh, which is shifted off Γ, lacks the crystal's symmetry. For 107 bulk crystals with that warning, the HSE06 gaps were within 0.1 eV of VASP's. Its effect on the slabs is untested.", "warnings": ["BaSrTi₂O₆ is a small ordered cell, which stands for a crystal whose mixed atoms are usually disordered. Its gap and band edges may differ from a random one's by a few tenths of an eV.", "Nothing tests how far the two crystals would react in time, or whether this interface could be grown. Other faces, endings or oxygen contents can give very different values."], "caution": "Some of these results are doubtful; see the notes after them.", "substrate": {"formula": "BaSrTi2O6", "space_group": "I4mm", "lattice_lengths_A": [5.577, 5.577, 7.928], "face": "(100)", "cells_in_the_ending": 1, "outer_planes_before_relaxing": "O₂, BaSrTi₂O₂ at 1.4 Å, O₄ at 2.8 Å (the cut goes through a plane of O₄, and leaves it partly filled, with O₂)", "on_the_relaxed_bare_face": "each element's outermost atom lies at a depth of 0.0 Å for O, 0.9 Å for Ba, 1.1 Å for Sr and 1.2 Å for Ti", "hse06_gap_eV": 3.31, "r2scan_rvv10_gap_without_spin_orbit_coupling_eV": 2.23, "spin_orbit_coupling_included": true, "bare_ionisation_energy_eV": 7.02, "bare_electron_affinity_eV": 3.72}, "film": {"formula": "ThO2", "space_group": "Fm-3m", "lattice_lengths_A": [5.59, 5.59, 5.59], "face": "(110)", "cells_in_the_ending": 1, "outer_planes_before_relaxing": "ThO₂, ThO₂ at 2.0 Å", "on_the_relaxed_bare_face": "each element's outermost atom lies at a depth of 0.0 Å for O and 0.1 Å for Th", "note": "The lattice lengths are the unstrained crystal's, and the bare levels the strained film's.", "hse06_gap_eV": 6.03, "r2scan_rvv10_gap_without_spin_orbit_coupling_eV": 4.88, "spin_orbit_coupling_included": true, "bare_ionisation_energy_eV": 5.77, "bare_electron_affinity_eV": -0.26}, "fit": "2 cells of ThO₂(110) on 1 of BaSrTi₂O₆(100), with [001] along [010], in 44.2 Å² and 130 atoms; the film is strained by +0.3% and −0.2% in the plane and +0.0% along its normal", "values": {"valence_offset_eV": -0.04, "conduction_offset_eV": 2.68, "work_of_separation_J_per_m2": 1.22, "shortest_distance_across_A": 2.38, "interface_dipole_eV": -1.29, "alignment": "between types I and II, as the two valence edges are nearly level"}, "standard_errors": {}, "definitions": {"valence_offset_eV": "The film's valence edge less the substrate's.", "conduction_offset_eV": "The film's conduction edge less the substrate's.", "work_of_separation_J_per_m2": "The energy to part the interface into two relaxed slabs, with the film still strained.", "shortest_distance_across_A": "The shortest distance between an atom of the substrate and one of the film.", "interface_dipole_eV": "How far joining raises the film's levels against the substrate's, from where a common vacuum level puts them."}, "search": ["the learned potential PET-MAD, with D3's dispersion, relaxed 32 placings, and has a work of separation of 1.17 J/m² for this one", "BaSrTi₂O₆ ends, before relaxing and in one cell of its face, in O₂, BaSrTi₂O₂ at 1.4 Å, O₄ at 2.8 Å (the cut goes through a plane of O₄, and leaves it partly filled, with O₂)", "ThO₂ ends, before relaxing and in one cell of its face, in ThO₂, ThO₂ at 2.0 Å", "BaSrTi₂O₆'s indices are on its ordered cell's axes, and its (100) is the (110) face of its parent perovskite"], "other_endings": [], "bonding": "shortest distance across 2.38 Å (Th–O, the film's atom first); contacts within 1.17 times their covalent radii and 0.7 Å of both atoms' shortest: Th–O 4.5 per nm² at 2.38 Å, O–Sr 4.5 per nm² at 2.54 Å, O–Ba 4.5 per nm² at 2.99 Å", "structure": {"cell_A": [[5.577, 0.0, 0.0], [0.0, 7.928, 0.0], [0.0, 0.0, 51.84]], "symbols": "O O Ba Sr Ti Ti O O O O O O Ba Sr Ti Ti O O O O O O Ba Sr Ti Ti O O O O O O Ba Sr Ti Ti O O O O O O Ba Sr Ti Ti O O O O O O Ba Sr Ti Ti O O O O O O Ba Sr Ti Ti O O O O Th O O Th O O Th O O Th O O Th O O Th O O Th O O Th O O Th O O Th O O Th O O Th O O Th O O Th O O Th O O Th O O Th O O Th O O Th O O Th O O", "substrate_atoms": 70, "positions_from_the_learned_potential_A": [[1.21, 2.05, 6.58], [4.34, 5.78, 6.58], [5.57, 7.88, 7.5], [5.55, 3.92, 7.75], [3.04, 5.9, 7.75], [2.51, 1.96, 7.74], [2.77, 7.87, 7.62], [2.8, 3.89, 7.74], [4.06, 5.95, 9.23], [1.21, 5.86, 8.93], [1.5, 1.87, 9.23], [4.34, 1.91, 8.95], [2.77, 3.93, 10.5], [2.8, 7.92, 10.5], [5.52, 1.98, 10.46], [0.05, 5.98, 10.46], [5.57, 3.87, 10.46], [0.02, 7.84, 10.47], [1.4, 1.91, 11.87], [4.18, 1.91, 11.87], [4.19, 5.87, 11.87], [1.39, 5.87, 11.87], [0.0, 7.89, 13.26], [0.0, 3.95, 13.26], [2.79, 5.95, 13.26], [2.79, 1.98, 13.26], [2.79, 7.84, 13.26], [2.79, 3.88, 13.26], [4.19, 5.87, 14.65], [1.39, 5.87, 14.65], [1.4, 1.91, 14.66], [4.18, 1.91, 14.66], [2.79, 3.93, 16.05], [2.79, 7.92, 16.05], [0.0, 1.98, 16.05], [0.0, 5.95, 16.05], [0.0, 3.88, 16.05], [0.0, 7.84, 16.05], [1.4, 1.91, 17.44], [4.18, 1.91, 17.44], [4.19, 5.87, 17.45], [1.39, 5.87, 17.45], [0.0, 7.89, 18.84], [0.0, 3.95, 18.84], [2.79, 5.95, 18.84], [2.79, 1.98, 18.84], [2.79, 7.84, 18.84], [2.79, 3.88, 18.84], [4.13, 5.91, 20.34], [1.34, 5.87, 20.19], [1.46, 1.86, 20.34], [4.23, 1.91, 20.2], [2.81, 3.93, 21.56], [2.78, 7.92, 21.54], [0.05, 2.03, 21.64], [5.54, 5.98, 21.65], [0.02, 3.86, 21.55], [5.55, 7.81, 21.69], [1.21, 1.91, 23.26], [4.07, 1.87, 22.83], [4.43, 5.79, 23.32], [1.56, 5.94, 22.81], [0.01, 7.87, 24.8], [0.03, 3.91, 25.37], [2.68, 5.94, 24.16], [2.94, 2.02, 24.17], [2.83, 7.83, 24.29], [2.78, 3.87, 24.37], [1.58, 5.86, 25.66], [4.03, 1.91, 25.66], [0.02, 3.87, 45.16], [1.33, 1.9, 45.26], [4.28, 1.89, 45.26], [2.81, 1.9, 43.49], [4.22, 3.88, 43.36], [1.39, 3.88, 43.36], [0.02, 3.88, 41.37], [1.41, 1.9, 41.39], [4.21, 1.9, 41.39], [2.81, 1.9, 39.42], [4.2, 3.88, 39.42], [1.41, 3.88, 39.42], [0.02, 3.88, 37.44], [1.41, 1.9, 37.44], [4.2, 1.9, 37.44], [2.81, 1.9, 35.47], [4.2, 3.88, 35.47], [1.41, 3.88, 35.47], [0.02, 3.88, 33.49], [1.41, 1.9, 33.49], [4.2, 1.9, 33.49], [2.8, 1.9, 31.53], [4.2, 3.85, 31.53], [1.41, 3.91, 31.53], [0.02, 3.88, 29.45], [1.42, 1.91, 29.64], [4.22, 1.91, 29.52], [2.87, 1.87, 27.7], [4.2, 4.07, 27.55], [1.41, 3.69, 27.54], [0.02, 7.84, 45.16], [1.33, 5.86, 45.26], [4.28, 5.86, 45.26], [2.81, 5.86, 43.49], [4.22, 7.84, 43.36], [1.39, 7.84, 43.36], [0.02, 7.84, 41.37], [1.41, 5.86, 41.39], [4.21, 5.86, 41.39], [2.81, 5.86, 39.42], [4.2, 7.84, 39.42], [1.41, 7.84, 39.42], [0.02, 7.84, 37.44], [1.41, 5.86, 37.44], [4.2, 5.86, 37.44], [2.81, 5.86, 35.47], [4.2, 7.84, 35.47], [1.41, 7.84, 35.47], [0.02, 7.84, 33.49], [1.41, 5.86, 33.49], [4.2, 5.86, 33.49], [2.82, 5.86, 31.53], [4.2, 7.87, 31.53], [1.41, 7.81, 31.52], [0.02, 7.84, 29.46], [1.4, 5.84, 29.51], [4.2, 5.85, 29.65], [2.74, 5.88, 27.69], [4.15, 7.7, 27.63], [1.45, 0.06, 27.63]], "relaxed_positions_A": [[1.21, 2.05, 6.58], [4.34, 5.78, 6.58], [5.57, 7.88, 7.5], [5.55, 3.92, 7.75], [3.04, 5.9, 7.75], [2.51, 1.96, 7.74], [2.77, 7.87, 7.62], [2.8, 3.89, 7.74], [4.06, 5.95, 9.23], [1.21, 5.86, 8.93], [1.5, 1.87, 9.23], [4.34, 1.91, 8.95], [2.77, 3.93, 10.5], [2.8, 7.92, 10.5], [5.52, 1.98, 10.46], [0.05, 5.98, 10.46], [5.57, 3.87, 10.46], [0.02, 7.84, 10.47], [1.4, 1.91, 11.87], [4.18, 1.91, 11.87], [4.19, 5.87, 11.87], [1.39, 5.87, 11.87], [0.0, 7.89, 13.26], [0.0, 3.95, 13.26], [2.79, 5.95, 13.26], [2.79, 1.98, 13.26], [2.79, 7.84, 13.26], [2.79, 3.88, 13.26], [4.19, 5.87, 14.65], [1.39, 5.87, 14.65], [1.4, 1.91, 14.66], [4.18, 1.91, 14.66], [2.79, 3.93, 16.05], [2.79, 7.92, 16.05], [0.0, 1.98, 16.05], [0.0, 5.95, 16.05], [0.0, 3.88, 16.05], [0.0, 7.84, 16.05], [1.4, 1.91, 17.44], [4.18, 1.91, 17.44], [4.19, 5.87, 17.45], [1.39, 5.87, 17.45], [0.0, 7.89, 18.84], [0.0, 3.95, 18.84], [2.79, 5.95, 18.84], [2.79, 1.98, 18.84], [2.79, 7.84, 18.84], [2.79, 3.88, 18.84], [4.14, 5.9, 20.32], [1.36, 5.87, 20.16], [1.45, 1.86, 20.32], [4.21, 1.92, 20.17], [2.81, 3.93, 21.55], [2.78, 7.92, 21.53], [0.06, 2.03, 21.67], [5.54, 5.99, 21.68], [0.02, 3.86, 21.55], [5.55, 7.82, 21.65], [1.18, 1.89, 23.26], [4.05, 1.86, 22.79], [4.46, 5.81, 23.31], [1.58, 5.96, 22.77], [0.01, 7.87, 24.97], [0.01, 3.91, 25.43], [2.68, 5.94, 24.15], [2.94, 2.01, 24.16], [2.83, 7.83, 24.29], [2.79, 3.87, 24.31], [1.59, 5.83, 25.62], [4.02, 1.93, 25.63], [0.02, 3.88, 45.17], [1.32, 1.9, 45.28], [4.28, 1.9, 45.28], [2.8, 1.9, 43.5], [4.21, 3.88, 43.38], [1.39, 3.88, 43.38], [0.01, 3.88, 41.38], [1.4, 1.9, 41.41], [4.2, 1.9, 41.4], [2.8, 1.9, 39.44], [4.19, 3.88, 39.44], [1.41, 3.88, 39.44], [0.01, 3.88, 37.46], [1.41, 1.9, 37.46], [4.19, 1.9, 37.46], [2.8, 1.9, 35.48], [4.19, 3.88, 35.48], [1.41, 3.88, 35.48], [0.01, 3.88, 33.51], [1.41, 1.9, 33.51], [4.19, 1.9, 33.51], [2.79, 1.9, 31.56], [4.2, 3.85, 31.53], [1.4, 3.9, 31.53], [0.01, 3.88, 29.5], [1.42, 1.9, 29.63], [4.21, 1.91, 29.52], [2.85, 1.87, 27.7], [4.19, 4.06, 27.54], [1.41, 3.7, 27.54], [0.02, 7.84, 45.17], [1.32, 5.86, 45.28], [4.28, 5.86, 45.28], [2.8, 5.86, 43.5], [4.21, 7.84, 43.38], [1.39, 7.84, 43.38], [0.01, 7.84, 41.38], [1.4, 5.86, 41.41], [4.2, 5.86, 41.4], [2.8, 5.86, 39.44], [4.19, 7.84, 39.44], [1.41, 7.84, 39.44], [0.01, 7.84, 37.46], [1.41, 5.86, 37.46], [4.19, 5.86, 37.46], [2.8, 5.86, 35.48], [4.19, 7.84, 35.48], [1.41, 7.84, 35.48], [0.01, 7.84, 33.51], [1.41, 5.86, 33.51], [4.19, 5.86, 33.51], [2.81, 5.86, 31.56], [4.19, 7.87, 31.53], [1.41, 7.82, 31.53], [0.01, 7.84, 29.5], [1.38, 5.85, 29.51], [4.18, 5.86, 29.63], [2.75, 5.88, 27.7], [4.16, 7.71, 27.59], [1.44, 0.05, 27.59]], "largest_force_eV_per_A": 0.069}, "notes_on_the_results": {"warnings": ["BaSrTi₂O₆'s bare levels, and so the dipole, are those of its partly filled plane, and may be far from a real surface's. So may the line-up, where the crystals hardly bond."]}, "run_times": ["structure search with the learned potential PET-MAD and D3 (130 atoms): 301 s on 16 vCPUs (AMD EPYC).", "r²SCAN+rVV10 potentials and edges of a bulk crystal in our DFT code, 2 runs (3 to 10 atoms): 4 to 10 s each on 16 vCPUs (AMD EPYC).", "HSE06 band edges of a bulk crystal in our DFT code, 2 runs (3 to 10 atoms): 6 to 11 s each on 16 vCPUs (AMD EPYC).", "r²SCAN+rVV10 relaxation of a slab in our DFT code, 3 runs (60 to 130 atoms): 88 to 756 s each on 16 vCPUs (Intel Xeon).", "r²SCAN+rVV10 single point of a slab in our DFT code, 3 runs (60 to 130 atoms): 23 to 163 s each on 16 vCPUs (AMD EPYC, Intel Xeon)."]}